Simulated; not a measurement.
{"subject": "Diffusion of Al as an interstitial, or on a site beside an interstitial Si atom, at charge +1, along the Σ19 (331)[1-10] symmetric tilt boundary of Si (diamond)", "series": ["Interstitials diffusing along the Σ19 (331)[1-10] symmetric tilt boundary of Si (diamond), in which the moving element or its charge changes", "Diffusion of Al as an interstitial, or on a site beside an interstitial Si atom, at charge +1, along grain boundaries of Si (diamond), in which the boundary changes"], "method": "Plane-wave PAW r²SCAN, at a cutoff of 300 eV, with no spin–orbit coupling, zero-point energy, tunnelling or entropy. The periodic cell has 156 sites and one defect, 10.2 Å from its images. Its size is fixed, as are the atoms at its second boundary, 16.3 Å away. The perfect crystal's cell has 216 sites, and meshes that are about as dense. A learned potential proposed the defect's forms and the hops between them, some of several atoms at once, within about 4.5 Å of the boundary. An optimiser of ours then relaxed on r²SCAN's forces the forms that might be lowest, and the forms and saddles of the lowest routes, aiming at 0.03 eV/Å, on 5 k-points and with a Gaussian smearing of 0.01 eV. Those runs had no spin. Each relaxed hop was traced from end to end, in steps that move no atom by more than about 0.7 Å, so a short one may have no points but its ends and its top. No frequencies were calculated. Each energy is a single point on 5 k-points, with a search for lower electronic states, extrapolated from a smearing of 0.01 eV. In the hybrids that search is the program's lighter one. The other methods are such single points on r²SCAN's deciding structures, on 5 k-points, scaled to their own volume of Si: HSE06 (300 eV, lengths × 0.999), DD-PBE0 (300 eV, lengths × 1.0024) and PBEsol (300 eV, lengths × 0.9978). Lengths, charges and moments are r²SCAN's. DD-PBE0 is a dielectric-dependent hybrid, whose share of exact exchange, 0.085, is one over r²SCAN's electronic permittivity of the host. The cell's charge is fixed, on a uniform background, with no correction for its images. Levels are means over the k-points, counted from the perfect crystal's valence edge. One with little share near the defect is the host's. The cell's charge bends the bands, and so shifts them by tenths of an eV or more. A route is a chain of hops that carries Al on without end, at least partly along the named direction, and its migration barrier is its highest point over that defect's lowest form. A guest and its vacancy or extra atom travel together, within about half the cell's width, so routes on which they part are left out. Each migration barrier counts from the lowest state in its own cell, so where the boundary binds the mover it can have a higher one than the crystal and still carry more.", "known_errors": "In random cases with a gap, a second search, twice as hard and on another potential, changed the easiest direction's value by 0.14 eV on average (10% of the mean value), and by over 0.1 eV in 2 of 12, and the other direction's by 0.05 eV on average (3% of the mean value), and by over 0.1 eV in 1 of 10. In tests, mostly of metals' grain boundaries, a new search in a cell of about twice the area changed the easiest direction's value by 0.15 eV on average (8% of the mean value), and by over 0.1 eV in 7 of 12, and the other direction's by 0.13 eV on average (6% of the mean value), and by over 0.1 eV in 3 of 11. One ordered boundary or interface at 0 K isn't a real one, which is more disordered and has many routes.", "lab_check": "Too few measurements could be compared to pass or fail our migration barriers in semiconductors. The mean error of r²SCAN was 1.39 eV for 5 activation energies of guests in polycrystalline Si, two of them of one guest (51% of their size, with 4 of ours too low). A dopant's measured one includes the cost of forming the defect that carries it, which a migration barrier doesn't. Counted instead from the dopant on its site, as we did only afterwards, As's two values are 30 and 33% too low.", "clean_boundary": {"method": "r²SCAN", "crystal": "diamond", "sigma": 19, "disorientation_deg": 26.53, "energy_J_m2": 0.342, "excess_volume_A": 0.04, "work_of_separation_J_m2": 3.09, "roomiest_hole_radius_A": 2.69, "roomiest_hole_radius_in_the_bulk_A": 2.36, "repeat_in_coincidence_cells": 1, "found_by": "A search of 798 trials on interatomic potentials, ranked by the learned PET-MAD, varied the grains' slide, the boundary's number of atoms and its repeat, at the crystal's composition. r²SCAN relaxed the lowest candidates, and this is the lowest of those that ended soundly, or the simplest that ties with it."}, "gap_of_the_perfect_crystal_eV": {"r²SCAN": 0.77, "HSE06": 1.13, "DD-PBE0": 0.99, "PBEsol": 0.47}, "doubts": ["Some of these results are doubtful; see the notes after them."], "in_the_perfect_crystal": [{"defect": "Al as an interstitial, or on a site beside an interstitial Si atom", "searched": {"PET-MAD": {"starts": 78, "forms": 3, "paths": 33}, "r²SCAN": {"forms": 3, "paths": 1, "further_tops_looked_at": 1}}, "forms": [{"form": "A", "Al": {"neighbours_A": {"Si": [2.48, 2.48, 2.48, 2.48, 2.76, 2.76, 2.76, 2.76, 2.77, 2.77]}, "next_atom_beyond_those_A": 4.53, "Voronoi_volume_A3": 15.8, "from_the_nearest_Si_site_A": 2.35, "Bader_charge_e": 1.63}, "levels": {"r²SCAN": {"highest_filled": {"eV": 0.26, "share_near_the_defect": 0.41}, "lowest_empty": {"eV": 0.91, "share_near_the_defect": 0.12}}, "HSE06": {"highest_filled": {"eV": 0.42, "share_near_the_defect": 0.43}, "lowest_empty": {"eV": 1.27, "share_near_the_defect": 0.12}}}, "over_the_lowest_form_eV": {"r²SCAN": 0.0}}, {"form": "B", "Al": {"neighbours_A": {"Si": [2.35, 2.37, 2.56, 2.56, 2.56]}, "next_atom_beyond_those_A": 3.67, "Voronoi_volume_A3": 21.0, "from_the_nearest_Si_site_A": 0.33, "Bader_charge_e": 1.9}, "Si_atom_farthest_off_a_site": {"neighbours_A": {"Al": [2.37], "Si": [2.58, 2.58, 2.58, 2.59, 2.59, 2.59, 2.96, 2.96, 2.96]}, "next_atom_beyond_those_A": 4.36, "Voronoi_volume_A3": 16.0, "from_the_nearest_Si_site_A": 2.03}, "Al_to_that_A": 2.37, "host_atoms_well_off_their_sites": 1, "levels": {"r²SCAN": {"highest_filled": {"eV": -0.17, "share_near_the_defect": 0.05}, "lowest_empty": {"eV": 0.88, "share_near_the_defect": 0.19}}}, "over_the_lowest_form_eV": {"r²SCAN": 0.49}}], "main_hops": [{"hop": 1, "between_forms": ["A", "B"], "atoms_that_move_A": [["Al", 2.27], ["Si", 2.0]], "Al_at_the_top": {"neighbours_A": {"Si": [2.4, 2.51, 2.62, 2.71, 2.71, 2.72, 2.72, 2.98, 2.98]}, "next_atom_beyond_those_A": 3.27, "Voronoi_volume_A3": 17.6, "moment_muB": 0.15}, "levels": {"r²SCAN": {"highest_filled": {"eV": 0.17, "share_near_the_defect": 0.51}, "lowest_empty": {"eV": 0.54, "share_near_the_defect": 0.55}}, "HSE06": {"highest_filled": {"eV": 0.34, "share_near_the_defect": 0.54}, "lowest_empty": {"eV": 0.84, "share_near_the_defect": 0.57}}}, "top_over_its_two_ends_eV": {"r²SCAN": [1.21, 0.71]}, "top_over_the_lowest_form_eV": {"r²SCAN": 1.21}}], "lowest_route_in_any_direction": {"hops_in_a_repeat": 2, "repeat_A": 3.85, "highest_hop": 1, "migration_barrier_eV": {"r²SCAN": 1.21, "HSE06": 1.22, "DD-PBE0": 1.2, "PBEsol": 1.17}}}], "at_the_boundary": [{"defect": "Al as an interstitial, or on a site beside an interstitial Si atom", "searched": {"PET-MAD": {"starts": 157, "forms": 43, "paths": 254}, "r²SCAN": {"forms": 26, "paths": 14, "further_tops_looked_at": 29}}, "forms": [{"form": "A", "Al": {"height_A": 0.02, "neighbours_A": {"Si": [2.72, 2.72, 2.73, 2.73, 2.78, 2.83, 2.86, 3.14, 3.16, 3.26, 3.26, 3.29, 3.29]}, "next_atom_beyond_those_A": 4.32, "Voronoi_volume_A3": 19.9, "from_the_nearest_Si_site_A": 2.66}, "levels": {"r²SCAN": {"highest_filled": {"eV": -0.24, "share_near_the_defect": 0.22}, "lowest_empty": {"eV": 0.84, "share_near_the_defect": 0.29}}, "HSE06": {"highest_filled": {"eV": -0.21, "share_near_the_defect": 0.23}, "lowest_empty": {"eV": 1.18, "share_near_the_defect": 0.29}}}, "over_the_lowest_form_eV": {"r²SCAN": 0.0}}, {"form": "B", "Al": {"height_A": 0.0, "neighbours_A": {"Si": [2.64, 2.64, 2.69, 2.69, 2.71, 2.72, 3.08, 3.08, 3.08, 3.09, 3.16]}, "next_atom_beyond_those_A": 4.46, "Voronoi_volume_A3": 20.0, "from_the_nearest_Si_site_A": 2.63}, "levels": {"r²SCAN": {"highest_filled": {"eV": -0.21, "share_near_the_defect": 0.29}, "lowest_empty": {"eV": 0.78, "share_near_the_defect": 0.37}}}, "over_the_lowest_form_eV": {"r²SCAN": 0.07}}, {"form": "C", "Al": {"height_A": 1.34, "neighbours_A": {"Si": [2.33, 2.37, 2.52, 2.54, 2.62]}, "next_atom_beyond_those_A": 3.44, "Voronoi_volume_A3": 20.5, "from_the_nearest_Si_site_A": 0.43}, "Si_atom_farthest_off_a_site": {"height_A": 0.59, "neighbours_A": {"Al": [2.37], "Si": [2.54, 2.61, 2.62, 2.72, 2.74]}, "next_atom_beyond_those_A": 3.12, "Voronoi_volume_A3": 19.2, "from_the_nearest_Si_site_A": 1.94}, "Al_to_that_A": 2.37, "host_atoms_well_off_their_sites": 1, "levels": {"r²SCAN": {"highest_filled": {"eV": -0.29, "share_near_the_defect": 0.02}, "lowest_empty": {"eV": 0.72, "share_near_the_defect": 0.37}}}, "over_the_lowest_form_eV": {"r²SCAN": 1.04}}, {"form": "D", "Al": {"height_A": 1.64, "neighbours_A": {"Si": [2.35, 2.37, 2.49, 2.56, 2.57]}, "next_atom_beyond_those_A": 3.3, "Voronoi_volume_A3": 19.9, "from_the_nearest_Si_site_A": 0.41}, "Si_atom_farthest_off_a_site": {"height_A": 1.8, "neighbours_A": {"Al": [2.37], "Si": [2.5, 2.54, 2.55, 2.57, 2.57, 2.7, 2.8, 2.96, 3.01]}, "next_atom_beyond_those_A": 3.87, "Voronoi_volume_A3": 15.5, "from_the_nearest_Si_site_A": 1.96}, "Al_to_that_A": 2.37, "host_atoms_well_off_their_sites": 1, "levels": {"r²SCAN": {"highest_filled": {"eV": -0.28, "share_near_the_defect": 0.14}, "lowest_empty": {"eV": 0.79, "share_near_the_defect": 0.34}}}, "over_the_lowest_form_eV": {"r²SCAN": 1.3}}], "main_hops": [{"hop": 1, "between_forms": ["B", "A"], "atoms_that_move_A": [["Al", 2.14]], "Al_at_the_top": {"height_A": 0.0, "neighbours_A": {"Si": [2.56, 2.57, 2.58, 2.75, 2.76, 2.83, 2.83]}, "next_atom_beyond_those_A": 3.55, "Voronoi_volume_A3": 20.8, "moment_muB": 0.01}, "levels": {"r²SCAN": {"highest_filled": {"eV": -0.17, "share_near_the_defect": 0.5}, "lowest_empty": {"eV": 0.53, "share_near_the_defect": 0.56}}, "HSE06": {"highest_filled": {"eV": -0.05, "share_near_the_defect": 0.54}, "lowest_empty": {"eV": 0.78, "share_near_the_defect": 0.61}}}, "top_over_its_two_ends_eV": {"r²SCAN": [0.54, 0.62]}, "top_over_the_lowest_form_eV": {"r²SCAN": 0.62}}, {"hop": 2, "between_forms": ["C", "A"], "atoms_that_move_A": [["Al", 2.67], ["Si", 1.93]], "Al_at_the_top": {"height_A": 0.74, "neighbours_A": {"Si": [2.45, 2.55, 2.68, 2.68, 2.72, 2.76]}, "next_atom_beyond_those_A": 3.12, "Voronoi_volume_A3": 19.4, "moment_muB": 0.19}, "levels": {"r²SCAN": {"highest_filled": {"eV": 0.0, "share_near_the_defect": 0.61}, "lowest_empty": {"eV": 0.32, "share_near_the_defect": 0.6}, "cell_moment_muB": 0.8}}, "top_over_its_two_ends_eV": {"r²SCAN": [0.76, 1.8]}, "top_over_the_lowest_form_eV": {"r²SCAN": 1.8}}, {"hop": 3, "between_forms": ["D", "one that isn't listed"], "atoms_that_move_A": [["Al", 2.27], ["Si", 1.91]], "Al_at_the_top": {"height_A": 1.77, "neighbours_A": {"Si": [2.41, 2.52, 2.59, 2.61, 2.64, 2.7, 2.83, 3.06, 3.09, 3.19]}, "next_atom_beyond_those_A": 3.65, "Voronoi_volume_A3": 17.4, "moment_muB": 0.1}, "levels": {"r²SCAN": {"highest_filled": {"eV": 0.3, "share_near_the_defect": 0.56}, "lowest_empty": {"eV": 0.52, "share_near_the_defect": 0.54}, "cell_moment_muB": 0.8}}, "top_over_the_lowest_form_eV": {"r²SCAN": 1.84}}, {"hop": 4, "between_forms": ["D", "C"], "atoms_that_move_A": [["Si", 1.56], ["Si", 1.53], ["Al", 1.52]], "Al_at_the_top": {"height_A": 1.48, "neighbours_A": {"Si": [2.35, 2.37]}, "next_atom_beyond_those_A": 2.91, "Voronoi_volume_A3": 22.0}, "levels": {"r²SCAN": {"highest_filled": {"eV": -0.26, "share_near_the_defect": 0.3}, "lowest_empty": {"eV": 0.76, "share_near_the_defect": 0.5}}, "HSE06": {"highest_filled": {"eV": -0.22, "share_near_the_defect": 0.37}, "lowest_empty": {"eV": 1.09, "share_near_the_defect": 0.51}}}, "top_over_its_two_ends_eV": {"r²SCAN": [0.62, 0.88]}, "top_over_the_lowest_form_eV": {"r²SCAN": 1.92}}], "lowest_route_along_[1-10]": {"hops_in_a_repeat": 2, "repeat_A": {"[1-10]": 3.85, "[11-6]": 0.0}, "highest_hop": 1, "migration_barrier_eV": {"r²SCAN": 0.62, "HSE06": 0.71, "DD-PBE0": 0.68, "PBEsol": 0.67}}, "lowest_route_along_[11-6]": {"hops_in_a_repeat": 6, "repeat_A": {"[1-10]": 1.92, "[11-6]": 8.39}, "highest_hop": 4, "migration_barrier_eV": {"r²SCAN": 1.92, "HSE06": 1.93, "DD-PBE0": 1.85, "PBEsol": 1.77}}}], "result": {"in the perfect crystal": {"migration_barrier_eV": {"r²SCAN": 1.21, "HSE06": 1.22, "DD-PBE0": 1.2, "PBEsol": 1.17}}, "along [1-10]": {"migration_barrier_eV": {"r²SCAN": 0.62, "HSE06": 0.71, "DD-PBE0": 0.68, "PBEsol": 0.67}}, "along [11-6]": {"migration_barrier_eV": {"r²SCAN": 1.92, "HSE06": 1.93, "DD-PBE0": 1.85, "PBEsol": 1.77}}, "easiest_direction_less_the_perfect_crystal_eV": {"r²SCAN": -0.59, "HSE06": -0.51, "DD-PBE0": -0.52, "PBEsol": -0.5}, "agreement": "The methods agree on the sign. In r²SCAN, HSE06, DD-PBE0 and PBEsol the migration barrier is lower along the boundary. They span 0.09 eV, or 15% of the largest. A charged cell gives no segregation energy, so this doesn't say whether the boundary carries more or less than the crystal. A barrier can be higher only because the defect is bound.", "log10_rates": {"about": "The common logarithm of (kT/h) exp(−E/kT), per second, with that migration barrier as E. The prefactor is assumed, and entropies and correlation are left out, so it may be off by a few powers of ten. It's for a defect that is already there.", "at_400_C": {"easiest direction": {"r²SCAN": 8.5, "HSE06": 7.8, "DD-PBE0": 8.1, "PBEsol": 8.1, "spread": 0.7}, "perfect crystal": {"r²SCAN": 4.1, "HSE06": 4.0, "DD-PBE0": 4.2, "PBEsol": 4.4, "spread": 0.4}}, "at_1000_C": {"easiest direction": {"r²SCAN": 11.0, "HSE06": 10.6, "DD-PBE0": 10.7, "PBEsol": 10.8, "spread": 0.4}, "perfect crystal": {"r²SCAN": 8.6, "HSE06": 8.6, "DD-PBE0": 8.7, "PBEsol": 8.8, "spread": 0.2}}}}, "structures": {"of": "Al as an interstitial, or on a site beside an interstitial Si atom, at the boundary, relaxed in r²SCAN", "cell_A": [[5.7745, 8.3901, 0.0], [-5.7745, 8.3901, 0.0], [0.0, 0.0, 32.5489]], "boundary_at_z_A": 16.27, "symbols": "Si Si Si Si Si Si Si Si Si Si Si Si Si Si Si Si Si Si Si Si Si Si Si Si Si Si Si Si Si Si Si Si Si Si Si Si Si Si Si Si Si Si Si Si Si Si Si Si Si Si Si Si Si Si Si Si Si Si Si Si Si Si Si Si Si Si Si Si Si Si Si Si Si Si Si Si Si Si Si Si Si Si Si Si Si Si Si Si Si Si Si Si Si Si Si Si Si Si Si Si Si Si Si Si Si Si Si Si Si Si Si Si Si Si Si Si Si Si Si Si Si Si Si Si Si Si Si Si Si Si Si Si Si Si Si Si Si Si Si Si Si Si Si Si Si Si Si Si Si Si Si Si Si Si Si Si Al", "lowest_form_A": [[1.92, 5.89, 0.0], [0.0, 4.56, 0.0], [1.92, 0.4, 1.19], [1.92, 7.52, 1.65], [1.92, 7.52, 30.9], [1.92, 0.4, 31.36], [0.0, 14.28, 0.0], [-1.92, 12.95, 0.0], [0.0, 8.79, 1.19], [0.0, 15.91, 1.65], [0.0, 15.91, 30.9], [0.0, 8.79, 31.36], [3.85, 14.28, 0.0], [1.92, 12.95, 0.0], [3.85, 8.79, 1.19], [3.85, 15.91, 1.65], [3.85, 15.91, 30.9], [3.85, 8.79, 31.36], [0.0, 3.56, 2.2], [1.92, 2.26, 2.59], [1.92, 6.58, 3.75], [0.0, 5.25, 3.9], [1.92, 1.35, 4.8], [0.0, 0.04, 5.18], [0.0, 4.38, 6.1], [1.92, 3.07, 6.43], [1.92, 7.52, 7.34], [-0.0, 6.2, 7.62], [1.92, 2.19, 8.62], [-0.0, 0.86, 8.92], [-0.0, 5.32, 9.82], [1.92, 4.02, 10.13], [1.92, 8.35, 11.08], [0.0, 7.04, 11.45], [1.92, 3.13, 12.31], [0.0, 1.81, 12.5], [-0.01, 6.13, 13.67], [1.92, 4.8, 14.05], [0.05, 0.9, 14.6], [-0.04, 8.02, 15.07], [-0.02, 2.5, 16.27], [1.92, 3.79, 16.27], [-0.05, 8.02, 17.48], [0.05, 0.9, 17.95], [1.92, 4.8, 18.5], [-0.01, 6.13, 18.88], [0.0, 1.81, 20.05], [1.92, 3.13, 20.24], [0.0, 7.04, 21.1], [1.92, 8.36, 21.47], [1.92, 4.02, 22.42], [-0.01, 5.32, 22.73], [-0.0, 0.86, 23.63], [1.92, 2.19, 23.93], [-0.0, 6.2, 24.92], [1.92, 7.52, 25.21], [1.92, 3.07, 26.12], [0.0, 4.38, 26.45], [0.0, 0.04, 27.37], [1.92, 1.35, 27.75], [0.0, 5.25, 28.65], [1.92, 6.59, 28.8], [1.92, 2.26, 29.96], [-0.0, 3.56, 30.35], [-1.92, 11.95, 2.2], [0.0, 10.65, 2.6], [0.0, 14.98, 3.75], [-1.92, 13.64, 3.9], [0.0, 9.74, 4.81], [-1.92, 8.43, 5.18], [-1.92, 12.77, 6.1], [0.0, 11.46, 6.43], [0.0, 15.92, 7.34], [-1.92, 14.59, 7.62], [0.0, 10.58, 8.63], [-1.92, 9.25, 8.92], [-1.92, 13.71, 9.82], [0.0, 12.4, 10.16], [0.0, 16.74, 11.08], [-1.93, 15.43, 11.45], [0.0, 11.53, 12.36], [-1.93, 10.2, 12.5], [-1.92, 14.52, 13.67], [0.0, 13.21, 14.07], [-1.97, 9.29, 14.6], [-1.88, 16.41, 15.07], [-1.91, 10.88, 16.27], [0.0, 12.23, 16.27], [-1.87, 16.42, 17.48], [-1.98, 9.29, 17.95], [0.01, 13.21, 18.48], [-1.92, 14.52, 18.88], [-1.93, 10.2, 20.05], [0.0, 11.53, 20.18], [-1.93, 15.43, 21.1], [0.0, 16.74, 21.47], [0.0, 12.4, 22.38], [-1.92, 13.71, 22.73], [-1.92, 9.25, 23.63], [0.0, 10.58, 23.92], [-1.92, 14.59, 24.92], [0.0, 15.92, 25.21], [0.0, 11.46, 26.12], [-1.92, 12.77, 26.45], [-1.92, 8.43, 27.37], [0.0, 9.74, 27.74], [-1.92, 13.64, 28.65], [0.0, 14.98, 28.8], [0.0, 10.65, 29.95], [-1.92, 11.95, 30.35], [1.92, 11.95, 2.2], [3.85, 10.65, 2.6], [3.85, 14.98, 3.75], [1.92, 13.64, 3.9], [3.85, 9.74, 4.81], [1.92, 8.43, 5.18], [1.92, 12.77, 6.1], [3.85, 11.46, 6.43], [3.85, 15.92, 7.34], [1.92, 14.58, 7.62], [3.85, 10.58, 8.63], [1.92, 9.25, 8.91], [1.92, 13.71, 9.82], [3.85, 12.4, 10.16], [3.85, 16.74, 11.08], [1.92, 15.42, 11.45], [3.85, 11.53, 12.36], [1.92, 10.18, 12.52], [1.92, 14.52, 13.66], [3.84, 13.21, 14.07], [1.93, 9.26, 14.63], [1.93, 16.37, 15.09], [1.92, 10.89, 16.27], [3.85, 12.23, 16.27], [1.92, 16.36, 17.46], [1.92, 9.26, 17.92], [3.84, 13.21, 18.48], [1.92, 14.52, 18.89], [1.92, 10.18, 20.03], [3.85, 11.53, 20.18], [1.92, 15.42, 21.1], [3.85, 16.74, 21.47], [3.85, 12.4, 22.38], [1.92, 13.71, 22.73], [1.92, 9.25, 23.64], [3.85, 10.58, 23.92], [1.92, 14.58, 24.92], [3.85, 15.92, 25.21], [3.85, 11.46, 26.12], [1.92, 12.77, 26.45], [1.92, 8.43, 27.37], [3.85, 9.74, 27.74], [1.92, 13.64, 28.65], [3.85, 14.98, 28.8], [3.85, 10.65, 29.95], [1.92, 11.95, 30.35], [1.92, 6.58, 16.29]], "top_of_the_easiest_route_A": [[1.92, 5.89, 0.0], [0.0, 4.56, 0.0], [1.92, 0.4, 1.19], [1.92, 7.52, 1.65], [1.92, 7.52, 30.9], [1.92, 0.4, 31.36], [0.0, 14.28, 0.0], [-1.92, 12.95, 0.0], [0.0, 8.79, 1.19], [0.0, 15.91, 1.65], [0.0, 15.91, 30.9], [0.0, 8.79, 31.36], [3.85, 14.28, 0.0], [1.92, 12.95, 0.0], [3.85, 8.79, 1.19], [3.85, 15.91, 1.65], [3.85, 15.91, 30.9], [3.85, 8.79, 31.36], [-0.0, 3.56, 2.2], [1.92, 2.27, 2.59], [1.92, 6.58, 3.74], [0.0, 5.25, 3.9], [1.93, 1.35, 4.79], [0.0, 0.04, 5.17], [0.0, 4.38, 6.09], [1.92, 3.06, 6.41], [1.92, 7.53, 7.34], [-0.0, 6.19, 7.62], [1.93, 2.18, 8.6], [-0.0, 0.86, 8.91], [0.0, 5.32, 9.81], [1.93, 4.01, 10.1], [1.91, 8.36, 11.07], [0.0, 7.02, 11.44], [1.94, 3.12, 12.27], [0.0, 1.81, 12.48], [0.0, 6.11, 13.66], [1.9, 4.75, 14.01], [0.09, 0.92, 14.58], [0.01, 7.97, 15.09], [-0.06, 2.48, 16.27], [0.01, 7.97, 17.46], [0.1, 0.92, 17.97], [1.9, 4.75, 18.54], [0.0, 6.11, 18.89], [0.0, 1.81, 20.07], [1.94, 3.12, 20.28], [0.0, 7.02, 21.1], [1.91, 8.36, 21.48], [1.93, 4.01, 22.45], [0.0, 5.32, 22.74], [-0.0, 0.86, 23.64], [1.93, 2.18, 23.95], [-0.0, 6.19, 24.93], [1.92, 7.53, 25.21], [1.92, 3.06, 26.14], [0.0, 4.38, 26.46], [0.0, 0.04, 27.38], [1.93, 1.35, 27.76], [0.0, 5.25, 28.65], [1.92, 6.58, 28.8], [1.92, 2.27, 29.96], [-0.0, 3.56, 30.35], [-1.92, 11.95, 2.2], [0.0, 10.66, 2.59], [0.0, 14.97, 3.74], [-1.92, 13.64, 3.9], [0.0, 9.74, 4.8], [-1.92, 8.43, 5.17], [-1.93, 12.77, 6.09], [-0.0, 11.46, 6.43], [0.0, 15.92, 7.33], [-1.92, 14.59, 7.61], [-0.0, 10.58, 8.63], [-1.92, 9.25, 8.91], [-1.92, 13.71, 9.81], [0.0, 12.4, 10.15], [0.0, 16.74, 11.07], [-1.94, 15.44, 11.42], [-0.01, 11.54, 12.35], [-1.92, 10.18, 12.5], [-1.94, 14.53, 13.66], [-0.0, 13.22, 14.06], [-1.91, 9.26, 14.61], [-1.87, 16.51, 15.03], [-1.92, 10.87, 16.27], [-0.03, 12.25, 16.27], [-1.86, 16.51, 17.52], [-1.91, 9.26, 17.94], [-0.0, 13.22, 18.48], [-1.94, 14.53, 18.89], [-1.92, 10.18, 20.05], [-0.01, 11.54, 20.2], [-1.94, 15.44, 21.12], [0.0, 16.74, 21.48], [0.0, 12.4, 22.4], [-1.92, 13.71, 22.74], [-1.92, 9.24, 23.64], [-0.0, 10.58, 23.92], [-1.92, 14.59, 24.94], [0.0, 15.92, 25.22], [-0.0, 11.46, 26.12], [-1.93, 12.77, 26.46], [-1.92, 8.43, 27.38], [0.0, 9.74, 27.74], [-1.92, 13.64, 28.65], [0.0, 14.97, 28.8], [0.0, 10.66, 29.96], [-1.92, 11.95, 30.35], [1.92, 11.95, 2.2], [3.85, 10.66, 2.59], [3.85, 14.97, 3.74], [1.92, 13.64, 3.9], [3.85, 9.74, 4.8], [1.92, 8.43, 5.18], [1.92, 12.77, 6.09], [3.85, 11.46, 6.43], [3.85, 15.92, 7.33], [1.92, 14.58, 7.62], [3.85, 10.58, 8.63], [1.92, 9.26, 8.91], [1.92, 13.71, 9.82], [3.85, 12.4, 10.15], [3.85, 16.73, 11.07], [1.92, 15.42, 11.45], [3.85, 11.53, 12.36], [1.92, 10.2, 12.51], [1.92, 14.52, 13.66], [3.85, 13.21, 14.06], [1.9, 9.29, 14.62], [1.96, 16.37, 15.09], [1.91, 10.91, 16.27], [3.83, 12.24, 16.27], [1.96, 16.37, 17.46], [1.9, 9.29, 17.93], [3.85, 13.21, 18.49], [1.92, 14.52, 18.89], [1.92, 10.2, 20.04], [3.85, 11.53, 20.19], [1.92, 15.42, 21.1], [3.85, 16.73, 21.48], [3.85, 12.4, 22.39], [1.92, 13.71, 22.73], [1.92, 9.26, 23.64], [3.85, 10.58, 23.92], [1.92, 14.58, 24.93], [3.85, 15.92, 25.22], [3.85, 11.46, 26.12], [1.92, 12.77, 26.46], [1.92, 8.43, 27.37], [3.85, 9.74, 27.74], [1.92, 13.64, 28.65], [3.85, 14.97, 28.8], [3.85, 10.66, 29.96], [1.92, 11.95, 30.35], [1.88, 3.76, 16.27], [2.97, 6.07, 16.28]]}, "notes_on_the_results": {"doubts": ["For Al as an interstitial, or on a site beside an interstitial Si atom, in the perfect crystal: the final single point at its highest point in any direction is magnetic, which lowers it by 0.11 eV in r²SCAN, and it wasn't relaxed in that state."]}, "run_times": ["search for forms and paths on the learned potential PET-MAD (157 atoms): 4,218 s on 16 vCPUs (AMD EPYC).", "r²SCAN relaxations of forms, paths and saddles in the DFT code, 86 runs (157 to 217 atoms): 125 to 3,394 s each on 8 vCPUs (AMD EPYC, Intel Xeon).", "search for forms and paths on the learned potential PET-MAD, 13 runs (157 to 217 atoms): 4 to 1,611 s each on 8 vCPUs (AMD EPYC, Intel Xeon).", "r²SCAN single point, with a search for lower electronic states, in the DFT code, 13 runs (156 to 217 atoms): 193 to 1,345 s each on 8 vCPUs (AMD EPYC, Intel Xeon).", "HSE06 stresses of the perfect crystal, for its lattice, in the DFT code (2 atoms): 7 s on 16 vCPUs (AMD EPYC).", "HSE06 single point, with a search for lower electronic states, in the DFT code, 6 runs (156 to 217 atoms): 17 to 90 s each on one H200.", "r²SCAN electronic permittivity of the perfect crystal (2 atoms): 3 s on 16 vCPUs (AMD EPYC).", "DD-PBE0 stresses of the perfect crystal, for its lattice, in the DFT code (2 atoms): 12 s on 16 vCPUs (AMD EPYC).", "DD-PBE0 single point, with a search for lower electronic states, in the DFT code, 5 runs (157 to 217 atoms): 17 to 45 s each on one H200.", "PBEsol stresses of the perfect crystal, for its lattice, in the DFT code (2 atoms): 3 s on 16 vCPUs (AMD EPYC).", "PBEsol single point, with a search for lower electronic states, in the DFT code, 7 runs (156 to 217 atoms): 159 to 697 s each on 8 vCPUs (AMD EPYC).", "DD-PBE0 single point, with a search for lower electronic states, in the DFT code, 2 runs (156 to 217 atoms): 20 to 24 s each on one H100.", "r²SCAN band edges of the perfect crystal (2 atoms): 3 s on 16 vCPUs (AMD EPYC).", "HSE06 band edges of the perfect crystal (2 atoms): 5 s on 16 vCPUs (AMD EPYC).", "DD-PBE0 band edges of the perfect crystal (2 atoms): 5 s on 16 vCPUs (AMD EPYC).", "PBEsol band edges of the perfect crystal (2 atoms): 3 s on 16 vCPUs (AMD EPYC).", "HSE06 single point, with a search for lower electronic states, in the DFT code (216 atoms): 27 s on one H100."]}